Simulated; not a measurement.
{"series": "Pairs of N on a site of O with a defect on a site of Si in orthorhombic Si2N2O, at the charge -1", "what_changes": "the partner", "about": "These values are gathered from the members' own records, and the series may have further members that aren't given here. A pair of members is compared in the methods that have both. The methods disagree on it if two put it in opposite orders, each by more than any stated margin, and it's otherwise too close to tell if one is within that margin. Signs are counted likewise. A percentage is null where the mean size is within the margin. Agreement between methods doesn't show that they're right.", "quantities": [{"quantity": "the relaxation volume with the Fermi level tied to the valence band's edge, in Å³", "methods_and_checks": ["Plane-wave PAW DFT, from supercells' stresses, with each method on its own lattice. Against measurements, and as a share of their mean size, HSE06 missed the volumes of 12 dopants in Si, Ge, GaAs and diamond by 20% on average, the pressure shifts of 16 levels in Si, Ge, GaAs and InP by 19%, and the traceless dipoles of 6 defects in Si and diamond by 26%, with every clear sign right. Most of those levels' shifts are largely the band's own. No other host was checked, and so no oxide or nitride."], "members": [{"member": "Al on a site of Si", "note": "In the search this pair lay above its separated parts at every Fermi level, so it isn't bound, and would last only while they can't move.", "HSE06": 11.0, "DD-r²SCAN": 11.2, "r²SCAN": 12.1}, {"member": "B on a site of Si", "HSE06": -4.1, "DD-r²SCAN": -3.5, "r²SCAN": -3.1}], "agreement": {"margin": 0.7, "all methods": {"on_each_member's_sign": {"agree": 2, "disagree": 0}, "on_each_pair's_order": {"agree": 1, "disagree": 0}}, "DD-r²SCAN against HSE06": {"on_each_member's_sign": {"agree": 2, "disagree": 0}, "on_each_pair's_order": {"agree": 1, "disagree": 0}, "mean_difference": 0.4, "mean_absolute_difference_as_percent_of_the_mean_size": 5.3, "mean_absolute_difference_in_changes_between_members_as_percent_of_their_mean_size": 2.6}, "r²SCAN against HSE06": {"on_each_member's_sign": {"agree": 2, "disagree": 0}, "on_each_pair's_order": {"agree": 1, "disagree": 0}, "mean_difference": 1.05, "mean_absolute_difference_as_percent_of_the_mean_size": 13.9, "mean_absolute_difference_in_changes_between_members_as_percent_of_their_mean_size": 0.7}}}]}